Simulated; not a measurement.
{"material": "Pnma BaCu₂Se₂(001) on Pmc2₁ AlGaN₂(010) [wurtzite (10-10)]", "family": "junctions of semiconductors and insulators", "design": {"substrate": "AlGaN2", "film": "BaCu2Se2", "fit": 1}, "method": "One abrupt interface between two stoichiometric slabs in vacuum, at 0 K, with the film strained to the substrate. Indices are on the axes of each space group's standard setting. Each crystal was relaxed beforehand in r²SCAN+rVV10 in VASP. The learned potential PET-MAD ranked its faces and endings, and with D3 chose the arrangement, and but for magnetic metals and some other magnets set the film's thinning and inner displacements and each slab's far face, which DFT holds as they are. r²SCAN+rVV10 in our DFT code (PAW, 480 eV, dipole correction) relaxed up to 6 Å on each side of the interface, and the same atoms of each slab alone, for up to three pairs of endings. The values are those of the pair with the highest work of separation less the cost of its two cuts, which is the potential's less what the bare slabs gain in DFT. Band edges are those of the unstrained bulk crystals in HSE06, plus any spin–orbit shift from r²SCAN in VASP, lined up by the atoms' potentials in each slab's middle, and followed to the interface along any field there.", "check_against_measurements": {"summary": "The valence offsets were compared with published measurements on 103 pairs, whatever face was measured, and the conduction offsets on 40, many of them derived from measured gaps. They were 0.91 and 0.93 eV off (root mean square). Half of the valence offsets were within 0.38 eV, but 19 missed by over 1 eV, and the worst by 3.9 eV. Sorted afterwards, those with a face that is said to be made neutral by a partly filled plane, or with a warning of a field, did no better than predicting no change, and those with a gap of over 6 eV were about 1.2 eV off. The work and the dipole are unchecked. About a fifth of the library was added after this comparison: most of its magnets, ordered alloys and semimetals, every crystal of over 24 atoms, and those with Pr, Nd or a noble gas.", "properties": {"valence offset": {"bar": "missed, with a mean error in a change of 0.92 eV, against a bar of 0.35 and 1.76 for predicting no change", "least_change_taken_as_resolved": "0.95 eV"}, "conduction offset": {"bar": "missed, with a mean error in a change of 0.70 eV, against a bar of 0.35 and 1.42 for predicting no change", "least_change_taken_as_resolved": "0.95 eV"}}}, "warnings": ["Under this face, AlGaN₂'s ordered cell has planes with unlike shares of Ga and Al, where a random alloy's are alike. So its bare levels and the values belong to this ordering and ending, and needn't be the alloy's.", "AlGaN₂ is a small ordered cell, which stands for a crystal whose mixed atoms are usually disordered. Its gap and band edges may differ from a random one's by a few tenths of an eV.", "Nothing tests how far the two crystals would react in time, or whether this interface could be grown. Other faces, endings or oxygen contents can give very different values."], "caution": "Some of these results are doubtful; see the notes after them.", "substrate": {"formula": "AlGaN2", "space_group": "Pmc2_1", "lattice_lengths_A": [3.141, 5.435, 5.088], "face": "(010)", "cells_in_the_ending": 1, "outer_planes_before_relaxing": "GaN, AlN at 0.9 Å, AlN at 2.7 Å", "on_the_relaxed_bare_face": "each element's outermost atom lies at a depth of 0.0 Å for N, 0.2 Å for Ga and 0.8 Å for Al", "hse06_gap_eV": 4.39, "r2scan_rvv10_gap_without_spin_orbit_coupling_eV": 3.55, "spin_orbit_coupling_included": true, "bare_ionisation_energy_eV": 6.84, "bare_electron_affinity_eV": 2.45}, "film": {"formula": "BaCu2Se2", "space_group": "Pnma", "lattice_lengths_A": [9.511, 4.175, 10.752], "face": "(001)", "cells_in_the_ending": 1, "outer_planes_before_relaxing": "Cu, CuSe at 0.8 Å, CuSe at 1.6 Å, Cu at 2.4 Å", "on_the_relaxed_bare_face": "each element's outermost atom lies at a depth of 0.0 Å for Se, 0.2 Å for Cu and 2.8 Å for Ba", "note": "The lattice lengths are the unstrained crystal's, and the bare levels the strained film's.", "hse06_gap_eV": 1.69, "r2scan_rvv10_gap_without_spin_orbit_coupling_eV": 1.0, "spin_orbit_coupling_included": true, "bare_ionisation_energy_eV": 5.51, "bare_electron_affinity_eV": 3.82}, "fit": "2 cells of BaCu₂Se₂(001) on 5 of AlGaN₂(010), with [010] along [201], in 79.9 Å² and 260 atoms; the film is strained by +4.0% and −3.2% in the plane and −0.1% along its normal", "values": {"valence_offset_eV": 1.36, "conduction_offset_eV": -1.34, "work_of_separation_J_per_m2": 1.56, "shortest_distance_across_A": 1.9, "interface_dipole_eV": 0.02, "alignment": "straddling (type I), with the lower conduction edge in BaCu₂Se₂ and the higher valence edge in BaCu₂Se₂"}, "standard_errors": {}, "definitions": {"valence_offset_eV": "The film's valence edge less the substrate's.", "conduction_offset_eV": "The film's conduction edge less the substrate's.", "work_of_separation_J_per_m2": "The energy to part the interface into two relaxed slabs, with the film still strained.", "shortest_distance_across_A": "The shortest distance between an atom of the substrate and one of the film.", "interface_dipole_eV": "How far joining raises the film's levels against the substrate's, from where a common vacuum level puts them."}, "search": ["the learned potential PET-MAD, with D3's dispersion, relaxed 48 placings of 3 pairs of endings, and has a work of separation of 1.58 J/m² for this one", "AlGaN₂ ends, before relaxing and in one cell of its face, in GaN, AlN at 0.9 Å, AlN at 2.7 Å", "BaCu₂Se₂ ends, before relaxing and in one cell of its face, in Cu, CuSe at 0.8 Å, CuSe at 1.6 Å, Cu at 2.4 Å", "AlGaN₂'s indices are on its ordered cell's axes, and its (010) is the (10-10) face of its parent wurtzite"], "other_endings": ["in the same DFT with BaCu₂Se₂ ending in CuSe, Cu at 0.8 Å, BaSe at 1.4 Å, which ranks 0.27 J/m² behind: valence offset +1.89 eV, conduction offset −0.80 eV, dipole +0.10 eV and work of separation 1.34 J/m², with a bare ionisation energy of 5.04 eV for BaCu₂Se₂ and Cu–N nearest across (its joined cell's furthest atom, of Se, moved 2.58 Å; less sure, for a rearranged joined cell)", "in the same DFT with BaCu₂Se₂ ending in BaSe, BaSe at 1.7 Å, Cu at 2.4 Å, which ranks 0.81 J/m² behind: valence offset +2.48 eV, conduction offset −0.22 eV, dipole −1.22 eV and work of separation 0.76 J/m², with a bare ionisation energy of 3.14 eV for BaCu₂Se₂ and Se–Ga nearest across (its joined cell's furthest atom, of Ba, moved 1.13 Å; less sure, for a field in a slab and states deep in a bare slab's gap)"], "bonding": "shortest distance across 1.90 Å (Cu–N, the film's atom first); contacts within 1.17 times their covalent radii and 0.7 Å of both atoms' shortest: Cu–N 6.3 per nm² at 1.90–1.99 Å, Se–Ga 2.5 per nm² at 2.43–2.57 Å, Cu–Ga 5.0 per nm² at 2.58–2.70 Å", "structure": {"cell_A": [[-6.283, 5.088, 0.0], [-3.141, -10.175, 0.0], [0.0, 0.0, 60.48]], "symbols": "Ga N Al N N Al N Ga Ga N Al N N Al N Ga Ga N Al N N Al N Ga Ga N Al N N Al N Ga Ga N Al N N Al N Ga Ga N Al N N Al N Ga Ga N Al N N Al N Ga Ga N Al N N Al N Ga Ga N Al N N Al N Ga Ga N Al N N Al N Ga Ga N Al N N Al N Ga Ga N Al N N Al N Ga Ga N Al N N Al N Ga Ga N Al N N Al N Ga Ga N Al N N Al N Ga Ga N Al N N Al N Ga Ga N Al N N Al N Ga Ga N Al N N Al N Ga Ga N Al N N Al N Ga Ga N Al N N Al N Ga Se Ba Ba Se Cu Cu Se Se Cu Cu Se Ba Ba Se Cu Cu Se Se Cu Cu Se Ba Ba Se Cu Cu Se Se Cu Cu Se Ba Ba Se Cu Cu Se Se Cu Cu Se Ba Ba Se Cu Cu Se Se Cu Cu Se Ba Ba Se Cu Cu Se Se Cu Cu Se Ba Ba Se Cu Cu Se Se Cu Cu Se Ba Ba Se Cu Cu Se Se Cu Cu Se Ba Ba Se Cu Cu Se Se Cu Cu Se Ba Ba Se Cu Cu Se Se Cu Cu", "substrate_atoms": 160, "positions_from_the_learned_potential_A": [[-6.28, -4.92, 6.82], [-6.28, -3.12, 6.61], [-4.71, -2.56, 7.37], [-4.71, -0.67, 7.48], [-4.71, -3.19, 9.21], [-4.71, -5.08, 9.29], [-6.28, -0.59, 10.12], [-6.28, -2.56, 10.14], [-6.28, -5.09, 11.98], [-6.28, -3.12, 12.01], [-4.71, -2.54, 12.88], [-4.71, -0.66, 12.92], [-4.71, -3.2, 14.64], [-4.71, -5.09, 14.68], [-6.28, -0.58, 15.55], [-6.28, -2.54, 15.58], [-6.28, -5.09, 17.41], [-6.28, -3.12, 17.44], [-4.71, -2.54, 18.31], [-4.71, -0.66, 18.35], [-4.71, -3.2, 20.08], [-4.71, -5.09, 20.12], [-6.28, -0.58, 20.99], [-6.28, -2.54, 21.02], [-6.27, -5.08, 22.85], [-6.29, -3.12, 22.89], [-4.72, -2.54, 23.74], [-4.75, -0.66, 23.75], [-4.67, -3.21, 25.53], [-4.69, -5.11, 25.6], [-6.3, -0.68, 26.4], [-6.25, -2.6, 26.5], [-6.28, 0.17, 6.82], [-6.28, 1.96, 6.61], [-4.71, 2.53, 7.37], [-7.85, -5.75, 7.48], [-4.71, 1.89, 9.21], [-4.71, 0.01, 9.29], [-6.28, 4.5, 10.12], [-6.28, 2.53, 10.14], [-6.28, 0.0, 11.98], [-6.28, 1.96, 12.01], [-4.71, 2.54, 12.88], [-7.85, -5.74, 12.92], [-4.71, 1.89, 14.64], [-4.71, 0.0, 14.68], [-6.28, 4.51, 15.55], [-6.28, 2.55, 15.58], [-6.28, 0.0, 17.41], [-6.28, 1.96, 17.44], [-4.71, 2.54, 18.31], [-7.85, -5.74, 18.35], [-4.71, 1.89, 20.08], [-4.71, 0.0, 20.12], [-6.28, 4.51, 20.99], [-6.28, 2.55, 21.02], [-6.31, -0.01, 22.85], [-6.29, 1.94, 22.86], [-4.72, 2.56, 23.69], [-7.85, -5.73, 23.75], [-4.75, 1.9, 25.44], [-4.79, 0.01, 25.52], [-6.3, 4.47, 26.35], [-6.25, 2.57, 26.46], [-3.14, -4.92, 6.82], [-3.14, -3.12, 6.61], [-1.57, -2.56, 7.37], [-1.57, -0.67, 7.48], [-1.57, -3.19, 9.21], [-1.57, -5.08, 9.29], [-3.14, -0.59, 10.12], [-3.14, -2.56, 10.14], [-3.14, -5.09, 11.98], [-3.14, -3.12, 12.01], [-1.57, -2.54, 12.88], [-1.57, -0.66, 12.92], [-1.57, -3.2, 14.64], [-1.57, -5.09, 14.68], [-3.14, -0.58, 15.55], [-3.14, -2.54, 15.58], [-3.14, -5.09, 17.41], [-3.14, -3.12, 17.44], [-1.57, -2.54, 18.31], [-1.57, -0.66, 18.35], [-1.57, -3.2, 20.08], [-1.57, -5.09, 20.12], [-3.14, -0.58, 20.99], [-3.14, -2.54, 21.02], [-3.13, -5.08, 22.85], [-3.14, -3.13, 22.89], [-1.56, -2.56, 23.75], [-1.56, -0.67, 23.73], [-1.55, -3.21, 25.58], [-1.6, -5.11, 25.67], [-3.16, -0.47, 26.18], [-3.12, -2.38, 26.34], [-3.14, 0.17, 6.82], [-3.14, 1.96, 6.61], [-4.71, -7.64, 7.37], [-4.71, -5.75, 7.48], [-4.71, -8.28, 9.21], [-1.57, 0.01, 9.29], [-6.28, -5.68, 10.12], [-3.14, 2.53, 10.14], [-3.14, 0.0, 11.98], [-3.14, 1.96, 12.01], [-4.71, -7.63, 12.88], [-4.71, -5.74, 12.92], [-4.71, -8.29, 14.64], [-1.57, 0.0, 14.68], [-6.28, -5.67, 15.55], [-6.28, -7.63, 15.58], [-3.14, 0.0, 17.41], [-3.14, 1.96, 17.44], [-4.71, -7.63, 18.31], [-4.71, -5.74, 18.35], [-4.71, -8.29, 20.08], [-1.57, 0.0, 20.12], [-6.28, -5.67, 20.99], [-6.28, -7.63, 21.02], [-3.15, -0.01, 22.85], [-3.13, 1.96, 22.87], [-4.7, -7.6, 23.69], [-4.7, -5.72, 23.79], [-4.67, -8.27, 25.45], [-1.54, 0.01, 25.47], [-6.28, -5.76, 26.33], [-3.14, 2.52, 26.27], [-3.14, -10.01, 6.82], [-3.14, -8.21, 6.61], [-7.85, -2.56, 7.37], [-7.85, -0.67, 7.48], [-7.85, -3.19, 9.21], [-7.85, -5.08, 9.29], [-3.14, -5.68, 10.12], [-3.14, -7.65, 10.14], [-3.14, -10.17, 11.98], [-3.14, -8.21, 12.01], [-7.85, -2.54, 12.88], [-7.85, -0.66, 12.92], [-7.85, -3.2, 14.64], [-7.85, -5.09, 14.68], [-3.14, -5.67, 15.55], [-3.14, -7.63, 15.58], [-3.14, -10.17, 17.41], [-3.14, -8.21, 17.44], [-7.85, -2.54, 18.31], [-7.85, -0.66, 18.35], [-7.85, -3.2, 20.08], [-7.85, -5.09, 20.12], [-3.14, -5.67, 20.99], [-3.14, -7.63, 21.02], [-9.42, -5.08, 22.82], [-3.12, -8.21, 22.87], [-7.85, -2.53, 23.78], [-7.88, -0.64, 23.84], [-7.87, -3.22, 25.57], [-7.87, -5.13, 25.54], [-3.17, -5.68, 26.58], [-3.17, -7.59, 26.42], [-1.01, -0.16, 53.87], [-7.35, -4.65, 53.65], [-3.97, -0.58, 52.48], [-4.17, -4.0, 52.34], [-3.78, 2.82, 51.53], [-6.12, -3.19, 50.93], [-7.76, -5.18, 50.73], [-1.97, -1.33, 50.08], [-3.6, -3.3, 50.0], [-2.86, 0.79, 49.25], [-5.51, -2.45, 48.6], [-5.68, -5.81, 48.49], [-2.53, -2.0, 47.01], [-5.51, 3.91, 46.9], [-5.96, -2.99, 46.23], [-6.7, -7.09, 45.52], [-5.08, -5.12, 45.45], [-4.62, -1.37, 44.68], [-3.0, 0.6, 44.61], [-3.74, -3.5, 43.91], [-1.05, -0.22, 43.24], [-7.17, -4.49, 43.12], [-4.03, -0.67, 41.65], [-4.19, -4.04, 41.53], [-3.74, 2.87, 40.86], [-6.14, -3.21, 40.16], [-7.76, -5.18, 40.09], [-1.94, -1.31, 39.32], [-3.56, -3.28, 39.25], [-2.82, 0.82, 38.54], [-5.51, -2.45, 37.87], [-5.68, -5.81, 37.76], [-2.53, -2.0, 36.28], [-5.51, 3.91, 36.16], [-5.96, -2.99, 35.49], [-6.7, -7.09, 34.79], [-5.08, -5.12, 34.72], [-4.62, -1.37, 33.95], [-3.0, 0.6, 33.88], [-3.74, -3.5, 33.17], [-1.11, -0.19, 32.54], [-7.08, -4.42, 32.4], [-4.15, -0.35, 31.0], [-4.28, -4.32, 30.73], [-6.41, -4.83, 27.97], [-7.42, -3.17, 29.31], [-7.95, -5.54, 29.61], [-2.87, -1.92, 28.72], [-5.05, -2.97, 28.8], [-3.07, 0.47, 27.9], [-4.15, 2.38, 53.87], [-4.2, -7.2, 53.65], [-7.11, 1.96, 52.48], [-7.31, -1.45, 52.34], [-0.64, 0.28, 51.53], [-2.98, -5.73, 50.93], [-4.62, -7.72, 50.73], [-5.11, 1.22, 50.08], [-6.74, -0.76, 50.0], [-6.0, 3.33, 49.25], [-2.37, -4.99, 48.6], [-8.82, -3.27, 48.49], [-5.67, 0.54, 47.01], [-2.36, 1.37, 46.9], [-2.82, -5.54, 46.23], [-3.56, -9.64, 45.52], [-8.22, -2.57, 45.45], [-1.48, -3.91, 44.68], [-6.14, 3.15, 44.61], [-6.88, -0.95, 43.91], [-4.19, 2.32, 43.24], [-4.03, -7.03, 43.12], [-7.17, 1.87, 41.65], [-7.34, -1.5, 41.53], [-0.6, 0.32, 40.86], [-3.0, -5.75, 40.16], [-4.62, -7.72, 40.09], [-5.08, 1.24, 39.32], [-6.71, -0.73, 39.25], [-5.96, 3.37, 38.54], [-2.37, -4.99, 37.87], [-8.82, -3.27, 37.76], [-5.67, 0.54, 36.28], [-2.36, 1.37, 36.16], [-2.82, -5.54, 35.49], [-3.56, -9.64, 34.79], [-8.22, -2.57, 34.72], [-1.48, -3.91, 33.95], [-6.14, 3.15, 33.88], [-6.88, -0.95, 33.17], [-4.17, 2.42, 32.58], [-4.04, -7.02, 32.26], [-1.05, -3.12, 30.93], [-7.31, -1.28, 30.68], [-3.68, -9.63, 30.38], [-3.63, -5.15, 28.42], [-4.69, -8.07, 28.88], [-5.36, 1.45, 28.58], [-6.43, -0.75, 28.36], [-3.31, -9.78, 27.97]], "relaxed_positions_A": [[-6.28, -4.92, 6.82], [-6.28, -3.12, 6.61], [-4.71, -2.56, 7.37], [-4.71, -0.67, 7.48], [-4.71, -3.19, 9.21], [-4.71, -5.08, 9.29], [-6.28, -0.59, 10.12], [-6.28, -2.56, 10.14], [-6.28, -5.09, 11.98], [-6.28, -3.12, 12.01], [-4.71, -2.54, 12.88], [-4.71, -0.66, 12.92], [-4.71, -3.2, 14.64], [-4.71, -5.09, 14.68], [-6.28, -0.58, 15.55], [-6.28, -2.54, 15.58], [-6.28, -5.09, 17.41], [-6.28, -3.12, 17.44], [-4.71, -2.54, 18.31], [-4.71, -0.66, 18.35], [-4.71, -3.2, 20.08], [-4.71, -5.09, 20.12], [-6.28, -0.58, 20.99], [-6.28, -2.54, 21.02], [-6.27, -5.08, 22.85], [-6.29, -3.12, 22.89], [-4.72, -2.54, 23.75], [-4.74, -0.66, 23.75], [-4.67, -3.22, 25.54], [-4.68, -5.12, 25.6], [-6.29, -0.7, 26.4], [-6.26, -2.61, 26.49], [-6.28, 0.17, 6.82], [-6.28, 1.96, 6.61], [-4.71, 2.53, 7.37], [-7.85, -5.75, 7.48], [-4.71, 1.89, 9.21], [-4.71, 0.01, 9.29], [-6.28, 4.5, 10.12], [-6.28, 2.53, 10.14], [-6.28, 0.0, 11.98], [-6.28, 1.96, 12.01], [-4.71, 2.54, 12.88], [-7.85, -5.74, 12.92], [-4.71, 1.89, 14.64], [-4.71, 0.0, 14.68], [-6.28, 4.51, 15.55], [-6.28, 2.55, 15.58], [-6.28, 0.0, 17.41], [-6.28, 1.96, 17.44], [-4.71, 2.54, 18.31], [-7.85, -5.74, 18.35], [-4.71, 1.89, 20.08], [-4.71, 0.0, 20.12], [-6.28, 4.51, 20.99], [-6.28, 2.55, 21.02], [-6.31, -0.01, 22.85], [-6.29, 1.95, 22.87], [-4.72, 2.56, 23.7], [-7.85, -5.73, 23.75], [-4.74, 1.9, 25.45], [-4.76, 0.01, 25.52], [-6.29, 4.48, 26.36], [-6.24, 2.58, 26.46], [-3.14, -4.92, 6.82], [-3.14, -3.12, 6.61], [-1.57, -2.56, 7.37], [-1.57, -0.67, 7.48], [-1.57, -3.19, 9.21], [-1.57, -5.08, 9.29], [-3.14, -0.59, 10.12], [-3.14, -2.56, 10.14], [-3.14, -5.09, 11.98], [-3.14, -3.12, 12.01], [-1.57, -2.54, 12.88], [-1.57, -0.66, 12.92], [-1.57, -3.2, 14.64], [-1.57, -5.09, 14.68], [-3.14, -0.58, 15.55], [-3.14, -2.54, 15.58], [-3.14, -5.09, 17.41], [-3.14, -3.12, 17.44], [-1.57, -2.54, 18.31], [-1.57, -0.66, 18.35], [-1.57, -3.2, 20.08], [-1.57, -5.09, 20.12], [-3.14, -0.58, 20.99], [-3.14, -2.54, 21.02], [-3.13, -5.08, 22.85], [-3.14, -3.12, 22.89], [-1.55, -2.55, 23.75], [-1.55, -0.67, 23.72], [-1.55, -3.21, 25.58], [-1.6, -5.1, 25.68], [-3.14, -0.47, 26.19], [-3.12, -2.37, 26.35], [-3.14, 0.17, 6.82], [-3.14, 1.96, 6.61], [-4.71, -7.64, 7.37], [-4.71, -5.75, 7.48], [-4.71, -8.28, 9.21], [-1.57, 0.01, 9.29], [-6.28, -5.68, 10.12], [-3.14, 2.53, 10.14], [-3.14, 0.0, 11.98], [-3.14, 1.96, 12.01], [-4.71, -7.63, 12.88], [-4.71, -5.74, 12.92], [-4.71, -8.29, 14.64], [-1.57, 0.0, 14.68], [-6.28, -5.67, 15.55], [-6.28, -7.63, 15.58], [-3.14, 0.0, 17.41], [-3.14, 1.96, 17.44], [-4.71, -7.63, 18.31], [-4.71, -5.74, 18.35], [-4.71, -8.29, 20.08], [-1.57, 0.0, 20.12], [-6.28, -5.67, 20.99], [-6.28, -7.63, 21.02], [-3.15, -0.01, 22.85], [-3.13, 1.96, 22.86], [-4.7, -7.6, 23.7], [-4.69, -5.72, 23.79], [-4.67, -8.27, 25.44], [-1.54, 0.02, 25.48], [-6.27, -5.77, 26.33], [-3.13, 2.5, 26.32], [-3.14, -10.01, 6.82], [-3.14, -8.21, 6.61], [-7.85, -2.56, 7.37], [-7.85, -0.67, 7.48], [-7.85, -3.19, 9.21], [-7.85, -5.08, 9.29], [-3.14, -5.68, 10.12], [-3.14, -7.65, 10.14], [-3.14, -10.17, 11.98], [-3.14, -8.21, 12.01], [-7.85, -2.54, 12.88], [-7.85, -0.66, 12.92], [-7.85, -3.2, 14.64], [-7.85, -5.09, 14.68], [-3.14, -5.67, 15.55], [-3.14, -7.63, 15.58], [-3.14, -10.17, 17.41], [-3.14, -8.21, 17.44], [-7.85, -2.54, 18.31], [-7.85, -0.66, 18.35], [-7.85, -3.2, 20.08], [-7.85, -5.09, 20.12], [-3.14, -5.67, 20.99], [-3.14, -7.63, 21.02], [-9.41, -5.08, 22.83], [-3.12, -8.2, 22.87], [-7.85, -2.53, 23.77], [-7.87, -0.64, 23.85], [-7.86, -3.23, 25.56], [-7.86, -5.13, 25.55], [-3.16, -5.69, 26.59], [-3.17, -7.62, 26.45], [-1.03, -0.17, 53.9], [-7.36, -4.66, 53.68], [-3.98, -0.59, 52.51], [-4.19, -4.0, 52.36], [-3.8, 2.81, 51.56], [-6.14, -3.19, 50.96], [-7.77, -5.18, 50.76], [-1.99, -1.34, 50.1], [-3.61, -3.31, 50.02], [-2.87, 0.78, 49.28], [-5.52, -2.45, 48.63], [-5.69, -5.82, 48.52], [-2.55, -2.01, 47.04], [-5.52, 3.9, 46.93], [-5.97, -3.0, 46.26], [-6.72, -7.1, 45.55], [-5.09, -5.13, 45.48], [-4.64, -1.37, 44.71], [-3.01, 0.6, 44.64], [-3.75, -3.5, 43.94], [-1.07, -0.23, 43.26], [-7.18, -4.49, 43.15], [-4.04, -0.68, 41.67], [-4.21, -4.05, 41.56], [-3.76, 2.86, 40.88], [-6.16, -3.22, 40.18], [-7.78, -5.19, 40.11], [-1.95, -1.31, 39.34], [-3.58, -3.28, 39.27], [-2.83, 0.81, 38.57], [-5.52, -2.45, 37.9], [-5.69, -5.82, 37.78], [-2.55, -2.01, 36.31], [-5.52, 3.9, 36.19], [-5.97, -3.0, 35.52], [-6.72, -7.1, 34.82], [-5.09, -5.13, 34.74], [-4.64, -1.37, 33.97], [-3.01, 0.6, 33.9], [-3.75, -3.5, 33.2], [-1.13, -0.24, 32.58], [-7.1, -4.44, 32.41], [-4.13, -0.34, 31.04], [-4.29, -4.37, 30.76], [-6.39, -4.92, 28.02], [-7.58, -3.17, 29.24], [-7.95, -5.57, 29.64], [-2.96, -1.95, 28.75], [-5.14, -2.99, 28.91], [-3.04, 0.48, 27.93], [-4.17, 2.38, 53.9], [-4.22, -7.2, 53.68], [-7.12, 1.96, 52.51], [-7.33, -1.46, 52.36], [-0.66, 0.27, 51.56], [-3.0, -5.74, 50.96], [-4.63, -7.73, 50.76], [-5.13, 1.21, 50.1], [-6.75, -0.76, 50.02], [-6.01, 3.32, 49.28], [-2.38, -5.0, 48.63], [-8.83, -3.28, 48.52], [-5.69, 0.54, 47.04], [-2.38, 1.36, 46.93], [-2.83, -5.54, 46.26], [-3.57, -9.64, 45.55], [-8.24, -2.58, 45.48], [-1.49, -3.92, 44.71], [-6.15, 3.14, 44.64], [-6.9, -0.96, 43.94], [-4.21, 2.31, 43.26], [-4.04, -7.04, 43.15], [-7.18, 1.87, 41.67], [-7.35, -1.51, 41.56], [-0.62, 0.31, 40.88], [-3.01, -5.76, 40.18], [-4.64, -7.73, 40.11], [-5.09, 1.23, 39.34], [-6.72, -0.74, 39.27], [-5.97, 3.36, 38.57], [-2.38, -5.0, 37.9], [-8.83, -3.28, 37.78], [-5.69, 0.54, 36.31], [-2.38, 1.36, 36.19], [-2.83, -5.54, 35.52], [-3.57, -9.64, 34.82], [-8.24, -2.58, 34.74], [-1.49, -3.92, 33.97], [-6.15, 3.14, 33.9], [-6.9, -0.96, 33.2], [-4.19, 2.42, 32.6], [-4.06, -7.07, 32.29], [-1.1, -3.15, 30.95], [-7.24, -1.35, 30.66], [-3.71, -9.71, 30.39], [-3.69, -5.13, 28.41], [-4.67, -8.07, 28.93], [-5.42, 1.42, 28.59], [-6.4, -0.79, 28.35], [-3.26, -9.72, 27.97]], "largest_force_eV_per_A": 0.032}, "notes_on_the_results": {"warnings": ["Alone, the slab of BaCu₂Se₂ has states deep in its gap, as a face that isn't fully reconstructed does. Its bare levels, the dipole and the work may therefore be far from a real surface's, and so may the line-up where the crystals hardly bond.", "The joined cell has rearranged, moving an atom of Cu in BaCu₂Se₂ by 3.2 Å, and another search could end elsewhere.", "The crystals have begun to react or mix, and the values include that. These atoms have lost at least half of their shortest bonds to their own crystal, and are bonded to the other: 1 Cu of BaCu₂Se₂ (from Se to N) and 2 Se of BaCu₂Se₂ (from Cu to Ga)."]}, "run_times": ["structure search with the learned potential PET-MAD and D3 (260 atoms): 961 s on 16 vCPUs (AMD EPYC).", "r²SCAN+rVV10 potentials and edges of a bulk crystal in our DFT code, 2 runs (8 to 20 atoms): 5 to 10 s each on 16 vCPUs (AMD EPYC).", "HSE06 band edges of a bulk crystal in our DFT code (8 atoms): 7 s on 16 vCPUs (AMD EPYC).", "HSE06 band edges of a bulk crystal in our DFT code (20 atoms): 23 s on 60 vCPUs (AMD EPYC).", "r²SCAN+rVV10 relaxation of a slab in our DFT code, 7 runs (100 to 260 atoms): 101 to 2,488 s each on 16 vCPUs (Intel Xeon).", "r²SCAN+rVV10 single point of a slab in our DFT code, 7 runs (100 to 260 atoms): 94 to 1,330 s each on 16 vCPUs (Intel Xeon)."]}